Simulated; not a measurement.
{"formula": "Ba3CmSe7", "space_group": "Imm2", "property": "orbital make-up of the electronic states", "method": {"name": "r²SCAN+rVV10, with Löwdin's projections of the states", "program": "our DFT code", "known_error": "In our tests on 61 crystals, our DFT code and VASP agreed within 0.05 eV on a centre and 1 point on a share nine times in ten, but another choice of orbitals often changes a share by 10 to 60% of itself, and typically moves a centre by 0.1 eV, or by 0.3 for an early metal's d and 0.7 for a metal's p."}, "notes": ["Our DFT code projects the states on free atoms' orbitals, made orthogonal by Löwdin's method, and our own script averages over energy, so counts and shares are approximate.", "A shell's centre is the mean energy of the middle 80% of its filled states, over all its element's atoms, and its marks are the means around their 10% and 90% points. Its count includes its share of the bonds, so a formally empty shell has one too.", "Energies are from the Fermi level, and states are counted down to −12 eV, or −17 for Ba 5p, Cm 6d and Se 4p. A shell may have gaps between its marks, so its centre is a mean and needn't be a level. Weight in a distant band can pull a mark far out, and the centre too.", "In reality the 5f states of Cm are much changed by spin–orbit coupling and by correlation, which are left out, so their figures are only a rough guide.", "Densities of states are of both spins, and are converged to about 5%, except beside narrow peaks and in dips. Those at the Fermi level are averaged over about 0.1 eV, so beside a steep edge they take in its tail.", "The rest of the states lies in shells that aren't named, such as most elements' outer s, or in no orbital, as between the atoms. Most metals' empty p shells aren't projected on, so their neighbours' counts and shares take in part of that weight.", "The empty d shell of Ba is projected on for the shares, and not for the counts.", "The d shells of Ba and Cm are wide enough to take in part of the neighbours' states, so their weight in the filled states and at the Fermi level can be too high.", "These states are calculated without spin–orbit coupling, which would split Ba 5p and Se 4p.", "The remaining notes are on the crystal's structure and ground state.", "Nearly all the compounds of Cm from which the hull is built are copies of like elements' compounds, so a missing competing phase is likelier than usual."], "caution": "The crystal's structure or ground state is in some doubt; see the notes after the results.", "values": {"filled_shells": {"Ba 5p": {"electrons_per_atom": 6.0, "centre_eV": -12.25, "lower_mark_eV": -12.8, "upper_mark_eV": -11.3}, "Cm 6d": {"electrons_per_atom": 2.0, "centre_eV": null, "lower_mark_eV": null, "upper_mark_eV": -0.9}, "Cm 5f": {"electrons_per_atom": 7.1, "centre_eV": -2.44, "lower_mark_eV": -2.7, "upper_mark_eV": -1.8}, "Se 4p": {"electrons_per_atom": 4.8, "centre_eV": -1.78, "lower_mark_eV": -4.1, "upper_mark_eV": -0.3}}, "states_at_the_fermi_level_per_eV_per_atom": 0.51, "mean_states_per_eV_per_atom_in_ranges_from_the_fermi_level": {"−1.5 to 0 eV": 1.09, "−0.3 to 0 eV": 0.96, "0 to 0.3 eV": 0.29, "0 to 1.5 eV": 0.08}, "shares_at_the_fermi_level_percent": {"Se 4p": 85, "Ba 5d": 7, "Cm 5f": 3, "Cm 6d": 2, "the rest": 3}, "states_at_the_fermi_level_per_eV_per_atom_of_its_element": {"Ba 5d": 0.14, "Cm 6d": 0.088, "Cm 5f": 0.18, "Se 4p": 0.68}}, "structure": {"cell": {"a": 5.782, "b": 12.414, "c": 9.551}, "sites": [["Ba", "2a", 0, 0, 0], ["Ba", "4d", 0, 0.2587, 0.2896], ["Cm", "2b", 0, 0.5, 0.9157], ["Se", "2a", 0, 0, 0.3522], ["Se", "4c", 0.2944, 0, 0.7017], ["Se", "4d", 0, 0.2646, 0.9448], ["Se", "4d", 0, 0.4048, 0.6164]], "relaxed_in": "r²SCAN+rVV10", "starting_structure": "a guess, made by putting other elements into another crystal's structure, with its cell estimated from like compounds, by learned potentials and a fit to DFT's volumes"}, "ground_state": {"method": "r²SCAN+rVV10", "program": "our DFT code", "energy_above_hull_meV_per_atom": 77, "magnetic_order": "ferromagnetic"}, "notes_on_the_results": {"notes": ["Part of Cm 6d lies far down, among the s bands, which pull its lower mark down to −12.0 eV, and can pull its centre too, which comes out at −3.43 eV, so neither is given as a value.", "Within 1.5 eV of the Fermi level the density of states, per eV and atom and averaged over about 0.1 eV, is highest (1.39) at −0.35 eV. It stays above half of that from −2.03 to −0.08 eV, which reaches beyond those 1.5 eV. Unaveraged, it is under 0.002, as in a gap or a very light band, from about +0.43 to +1.23 eV.", "The remaining notes are on the crystal's structure and ground state.", "The ground state's Fermi level lies about 0.4 eV below a gap of about 0.8 eV, with 1 hole between them for every 11 atoms.", "r²SCAN+rVV10 can choose the wrong magnetic order in a metal."]}, "run_times": {"this_property": ["Our DFT code, r²SCAN+rVV10 single point with density of states, 2 runs (11 atoms, 7×7×7 k-mesh, 13×13×13 k-mesh for the density of states, spin-polarised): 7.9 to 10 min each on 16 vCPUs (Intel Xeon).", "Of these, the runs added for the analysis of the shells (methods run: r²SCAN+rVV10) used 2.7 vCPU-hours.", "Of these, the runs added for the analysis of the Fermi level (methods run: r²SCAN+rVV10) used 2.1 vCPU-hours.", "A calculation may also rest on runs that weren't added for it."]}}